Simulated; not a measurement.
{"material": "Pm-3m Sr₃BiN(110) on I4/mmm Ba₂PbO₄(001)", "family": "junctions of semiconductors and insulators", "design": {"substrate": "Ba2PbO4", "film": "Sr3BiN", "fit": 1}, "method": "One abrupt interface between two stoichiometric slabs in vacuum, at 0 K, with the film strained to the substrate. Indices are on the axes of each space group's standard setting. Each crystal was relaxed beforehand in r²SCAN+rVV10 in VASP. The learned potential PET-MAD ranked its faces and endings, and with D3 chose the arrangement, and but for magnetic metals and some other magnets set the film's thinning and inner displacements and each slab's far face, which DFT holds as they are. r²SCAN+rVV10 in our DFT code (PAW, 480 eV, dipole correction) relaxed up to 6 Å on each side of the interface, and the same atoms of each slab alone, for up to three pairs of endings. The values are those of the pair with the highest work of separation less the cost of its two cuts, which is the potential's less what the bare slabs gain in DFT. Band edges are those of the unstrained bulk crystals in HSE06, plus any spin–orbit shift, lined up by the atoms' potentials in each slab's middle, and followed to the interface along any field there. The spin–orbit shifts of Ba₂PbO₄ and Sr₃BiN are HSE06's own, on that build. They're how far the whole zone's edges move, against the mean potential, when the coupling is turned on.", "check_against_measurements": {"summary": "The valence offsets were compared with published measurements on 103 pairs, whatever face was measured, and the conduction offsets on 40, many of them derived from measured gaps. They were 0.91 and 0.93 eV off (root mean square). Half of the valence offsets were within 0.38 eV, but 19 missed by over 1 eV, and the worst by 3.9 eV. Sorted afterwards, those with a face that is said to be made neutral by a partly filled plane, or with a warning of a field, did no better than predicting no change, and those with a gap of over 6 eV were about 1.2 eV off. The work and the dipole are unchecked. About a fifth of the library was added after this comparison: most of its magnets, ordered alloys and semimetals, every crystal of over 24 atoms, and those with Pr, Nd or a noble gas.", "properties": {"valence offset": {"bar": "missed, with a mean error in a change of 0.92 eV, against a bar of 0.35 and 1.76 for predicting no change", "least_change_taken_as_resolved": "0.95 eV"}, "conduction offset": {"bar": "missed, with a mean error in a change of 0.70 eV, against a bar of 0.35 and 1.42 for predicting no change", "least_change_taken_as_resolved": "0.95 eV"}}}, "known_limit": "Our DFT code often warns that a k-mesh, which is shifted off Γ, lacks the crystal's symmetry. For 107 bulk crystals with that warning, the HSE06 gaps were within 0.1 eV of VASP's. Its effect on the slabs is untested.", "warnings": ["Nothing tests how far the two crystals would react in time, or whether this interface could be grown. Other faces, endings or oxygen contents can give very different values."], "caution": "Some of these results are doubtful; see the notes after them.", "substrate": {"formula": "Ba2PbO4", "space_group": "I4/mmm", "lattice_lengths_A": [4.31, 4.31, 13.245], "face": "(001)", "cells_in_the_ending": 1, "outer_planes_before_relaxing": "BaO, PbO₂ at 2.2 Å", "on_the_relaxed_bare_face": "each element's outermost atom lies at a depth of 0.0 Å for O, 0.2 Å for Ba and 2.1 Å for Pb", "hse06_gap_eV": 2.42, "r2scan_rvv10_gap_without_spin_orbit_coupling_eV": 1.74, "spin_orbit_coupling_included": true, "bare_ionisation_energy_eV": 4.83, "bare_electron_affinity_eV": 2.41}, "film": {"formula": "Sr3BiN", "space_group": "Pm-3m", "lattice_lengths_A": [5.209, 5.209, 5.209], "face": "(110)", "cells_in_the_ending": 1, "outer_planes_before_relaxing": "Sr, SrBiN at 1.8 Å (the cut goes through a plane of Sr₂, and leaves it partly filled, with Sr)", "on_the_relaxed_bare_face": "each element's outermost atom lies at a depth of 0.0 Å for Sr, 1.4 Å for N and 1.6 Å for Bi", "note": "The lattice lengths are the unstrained crystal's, and the bare levels the strained film's.", "hse06_gap_eV": 0.58, "r2scan_rvv10_gap_without_spin_orbit_coupling_eV": 0.55, "spin_orbit_coupling_included": true, "bare_ionisation_energy_eV": 1.65, "bare_electron_affinity_eV": 1.08}, "fit": "3 cells of Sr₃BiN(110) on 6 of Ba₂PbO₄(001), with [1-11] along [010], in 111.5 Å² and 216 atoms; the film is strained by +1.3% and −4.5% in the plane and +0.9% along its normal", "values": {"valence_offset_eV": null, "conduction_offset_eV": null, "work_of_separation_J_per_m2": 0.91, "shortest_distance_across_A": 2.27, "interface_dipole_eV": null, "alignment": null}, "standard_errors": {"valence_offset_eV": null, "conduction_offset_eV": null, "interface_dipole_eV": null}, "definitions": {"valence_offset_eV": "The film's valence edge less the substrate's.", "conduction_offset_eV": "The film's conduction edge less the substrate's.", "work_of_separation_J_per_m2": "The energy to part the interface into two relaxed slabs, with the film still strained.", "shortest_distance_across_A": "The shortest distance between an atom of the substrate and one of the film.", "interface_dipole_eV": "How far joining raises the film's levels against the substrate's, from where a common vacuum level puts them.", "standard_errors": "Rough allowances for tied endings, a field in a slab, charge in r²SCAN's bands or a semimetal's gap on the k-mesh. They aren't statistical, and leave out the method's own error."}, "search": ["the learned potential PET-MAD, with D3's dispersion, relaxed 32 placings, and has a work of separation of 1.12 J/m² for this one", "Ba₂PbO₄ ends, before relaxing and in one cell of its face, in BaO, PbO₂ at 2.2 Å", "Sr₃BiN ends, before relaxing and in one cell of its face, in Sr, SrBiN at 1.8 Å (the cut goes through a plane of Sr₂, and leaves it partly filled, with Sr)"], "other_endings": [], "bonding": "shortest distance across 2.27 Å (Sr–O, the film's atom first); contacts within 1.17 times their covalent radii and 0.7 Å of both atoms' shortest: Sr–O 5.4 per nm² at 2.27–2.54 Å, N–Ba 0.9 per nm² at 3.30 Å, Bi–Ba 2.7 per nm² at 3.95–4.07 Å", "structure": {"cell_A": [[8.621, 0.0, 0.0], [0.0, 12.931, 0.0], [0.0, 0.0, 56.0]], "symbols": "O Ba Pb O O Ba O O Ba Pb O O Ba O O Ba Pb O O Ba O O Ba Pb O O Ba O O Ba Pb O O Ba O O Ba Pb O O Ba O O Ba Pb O O Ba O O Ba Pb O O Ba O O Ba Pb O O Ba O O Ba Pb O O Ba O O Ba Pb O O Ba O O Ba Pb O O Ba O O Ba Pb O O Ba O O Ba Pb O O Ba O O Ba Pb O O Ba O O Ba Pb O O Ba O O Ba Pb O O Ba O O Ba Pb O O Ba O Sr Sr Bi N Sr Sr Sr Bi N Sr Sr Sr Bi N Sr Sr Sr Bi N Sr Sr Sr Bi N Sr Sr Sr Bi N Sr Sr Sr Bi N Sr Sr Sr Bi N Sr Sr Sr Bi N Sr Sr Sr Bi N Sr Sr Sr Bi N Sr Sr Sr Bi N Sr Sr Sr Bi N Sr Sr Sr Bi N Sr Sr Sr Bi N Sr Sr Sr Bi N Sr Sr Sr Bi N Sr Sr Sr Bi N Sr", "substrate_atoms": 126, "positions_from_the_learned_potential_A": [[8.61, 0.0, 7.58], [2.15, 2.15, 7.8], [4.31, 4.31, 9.7], [2.15, 4.31, 9.7], [4.3, 2.16, 9.69], [2.15, 2.15, 11.63], [4.31, 4.32, 11.86], [2.16, 2.16, 14.16], [4.31, 4.31, 14.4], [2.16, 2.16, 16.32], [4.31, 2.16, 16.32], [2.16, 4.31, 16.32], [0.0, 0.0, 18.24], [2.16, 2.16, 18.48], [8.47, 0.03, 20.85], [2.13, 2.21, 20.99], [0.03, 12.93, 23.01], [2.18, 0.0, 22.81], [8.58, 2.14, 23.19], [2.06, 2.12, 24.95], [4.33, 4.08, 25.31], [8.61, 4.31, 7.58], [2.15, 6.46, 7.8], [4.31, 8.62, 9.7], [2.15, 8.62, 9.7], [4.3, 6.47, 9.69], [2.15, 6.46, 11.63], [4.31, 8.63, 11.86], [2.16, 6.47, 14.16], [4.31, 8.62, 14.4], [2.16, 6.47, 16.32], [4.31, 6.47, 16.32], [2.16, 8.62, 16.32], [0.0, 4.31, 18.24], [2.16, 6.47, 18.48], [0.05, 4.16, 20.82], [2.19, 6.48, 20.99], [8.57, 4.3, 22.96], [2.1, 4.26, 23.25], [0.06, 6.47, 22.89], [2.03, 6.34, 24.92], [4.86, 8.72, 25.19], [8.61, 8.62, 7.58], [2.15, 10.77, 7.8], [4.31, 0.0, 9.7], [2.15, 12.93, 9.7], [4.3, 10.78, 9.69], [2.15, 10.77, 11.63], [4.31, 0.01, 11.86], [2.16, 10.78, 14.16], [4.31, 12.93, 14.4], [2.16, 10.78, 16.32], [4.31, 10.78, 16.32], [2.16, 12.93, 16.32], [0.0, 8.62, 18.24], [2.16, 10.78, 18.48], [0.32, 8.74, 20.81], [2.18, 10.73, 20.96], [0.05, 8.63, 22.93], [2.18, 8.64, 23.49], [0.03, 10.77, 23.11], [2.34, 10.96, 24.78], [4.13, 0.12, 25.06], [4.3, 0.0, 7.58], [6.46, 2.15, 7.8], [8.62, 4.31, 9.7], [6.46, 4.31, 9.7], [8.61, 2.16, 9.69], [6.46, 2.15, 11.63], [8.62, 4.32, 11.86], [6.47, 2.16, 14.16], [8.62, 4.31, 14.4], [6.47, 2.16, 16.32], [8.62, 2.16, 16.32], [6.47, 4.31, 16.32], [4.31, 0.0, 18.24], [6.47, 2.16, 18.48], [4.55, 12.89, 20.77], [6.5, 2.12, 20.97], [4.35, 0.02, 22.89], [6.5, 12.92, 23.27], [4.35, 2.16, 22.88], [6.38, 2.18, 24.8], [8.33, 4.46, 25.13], [4.3, 4.31, 7.58], [6.46, 6.46, 7.8], [8.62, 8.62, 9.7], [6.46, 8.62, 9.7], [8.61, 6.47, 9.69], [6.46, 6.46, 11.63], [8.62, 8.63, 11.86], [6.47, 6.47, 14.16], [8.62, 8.62, 14.4], [6.47, 6.47, 16.32], [8.62, 6.47, 16.32], [6.47, 8.62, 16.32], [4.31, 4.31, 18.24], [6.47, 6.47, 18.48], [4.14, 4.43, 20.85], [6.37, 6.4, 20.95], [4.25, 4.3, 23.03], [6.4, 4.35, 22.87], [4.19, 6.46, 23.2], [6.44, 6.59, 24.62], [8.28, 8.51, 25.1], [4.3, 8.62, 7.58], [6.46, 10.77, 7.8], [8.62, 0.0, 9.7], [6.46, 12.93, 9.7], [8.61, 10.78, 9.69], [6.46, 10.77, 11.63], [8.62, 0.01, 11.86], [6.47, 10.78, 14.16], [8.62, 12.93, 14.4], [6.47, 10.78, 16.32], [8.62, 10.78, 16.32], [6.47, 12.93, 16.32], [4.31, 8.62, 18.24], [6.47, 10.78, 18.48], [4.07, 8.56, 20.87], [6.51, 10.82, 20.99], [4.33, 8.64, 23.03], [6.49, 8.53, 22.63], [4.35, 10.8, 23.02], [6.62, 10.78, 24.95], [0.33, 12.82, 25.28], [6.66, 11.38, 48.42], [3.36, 10.57, 47.14], [6.36, 8.4, 46.86], [5.13, 12.45, 47.03], [0.61, 9.44, 45.31], [6.32, 11.59, 45.0], [6.42, 8.28, 43.29], [3.55, 10.43, 43.29], [7.86, 10.43, 43.29], [6.42, 11.51, 41.44], [0.68, 9.35, 41.44], [3.55, 10.43, 39.58], [6.42, 8.28, 39.58], [4.99, 12.59, 39.58], [0.68, 9.35, 37.72], [6.42, 11.51, 37.72], [6.42, 8.28, 35.86], [3.55, 10.43, 35.86], [7.86, 10.43, 35.86], [6.42, 11.51, 34.0], [0.68, 9.35, 34.0], [3.53, 10.43, 32.14], [6.38, 8.28, 32.31], [4.95, 12.6, 32.17], [0.44, 9.34, 30.41], [6.35, 11.5, 30.06], [5.62, 8.52, 27.57], [3.2, 10.52, 28.75], [7.62, 10.34, 28.23], [0.62, 8.97, 27.16], [0.91, 2.76, 48.42], [6.23, 1.95, 47.14], [0.61, 12.71, 46.86], [8.0, 3.83, 47.03], [3.48, 0.82, 45.31], [0.57, 2.97, 45.0], [0.68, 12.59, 43.29], [6.42, 1.81, 43.29], [2.11, 1.81, 43.29], [0.68, 2.89, 41.44], [3.55, 0.73, 41.44], [6.42, 1.81, 39.58], [0.68, 12.59, 39.58], [7.86, 3.96, 39.58], [3.55, 0.73, 37.72], [0.68, 2.89, 37.72], [0.68, 12.59, 35.86], [6.42, 1.81, 35.86], [2.11, 1.81, 35.86], [0.68, 2.89, 34.0], [3.55, 0.73, 34.0], [6.49, 1.81, 32.1], [0.62, 12.57, 32.29], [7.89, 3.99, 32.22], [3.35, 0.79, 30.44], [0.85, 2.98, 29.99], [0.39, 12.79, 27.73], [6.48, 1.94, 28.75], [2.28, 1.71, 28.23], [4.11, 0.34, 27.32], [3.79, 7.07, 48.42], [0.49, 6.26, 47.14], [3.48, 4.09, 46.86], [2.26, 8.14, 47.03], [6.36, 5.13, 45.31], [3.45, 7.28, 45.0], [3.55, 3.96, 43.29], [0.68, 6.12, 43.29], [4.99, 6.12, 43.29], [3.55, 7.2, 41.44], [6.42, 5.04, 41.44], [0.68, 6.12, 39.58], [3.55, 3.96, 39.58], [2.11, 8.28, 39.58], [6.42, 5.04, 37.72], [3.55, 7.2, 37.72], [3.55, 3.96, 35.86], [0.68, 6.12, 35.86], [4.99, 6.12, 35.86], [3.55, 7.2, 34.0], [6.42, 5.04, 34.0], [0.77, 6.07, 32.17], [3.57, 3.95, 32.29], [2.1, 8.29, 32.2], [6.4, 5.2, 30.41], [3.63, 7.26, 30.18], [3.75, 4.16, 27.75], [0.91, 6.14, 28.78], [5.3, 6.11, 28.34], [7.2, 4.74, 27.18]], "relaxed_positions_A": [[8.61, 0.0, 7.58], [2.15, 2.15, 7.8], [4.31, 4.31, 9.7], [2.15, 4.31, 9.7], [4.3, 2.16, 9.69], [2.15, 2.15, 11.63], [4.31, 4.32, 11.86], [2.16, 2.16, 14.16], [4.31, 4.31, 14.4], [2.16, 2.16, 16.32], [4.31, 2.16, 16.32], [2.16, 4.31, 16.32], [0.0, 0.0, 18.24], [2.16, 2.16, 18.48], [8.46, 0.03, 20.81], [2.11, 2.23, 21.03], [0.03, 12.92, 23.01], [2.18, 0.01, 22.79], [8.57, 2.14, 23.14], [2.01, 2.15, 25.0], [4.3, 4.02, 25.36], [8.61, 4.31, 7.58], [2.15, 6.46, 7.8], [4.31, 8.62, 9.7], [2.15, 8.62, 9.7], [4.3, 6.47, 9.69], [2.15, 6.46, 11.63], [4.31, 8.63, 11.86], [2.16, 6.47, 14.16], [4.31, 8.62, 14.4], [2.16, 6.47, 16.32], [4.31, 6.47, 16.32], [2.16, 8.62, 16.32], [0.0, 4.31, 18.24], [2.16, 6.47, 18.48], [0.02, 4.16, 20.77], [2.19, 6.49, 21.02], [8.55, 4.3, 22.95], [2.08, 4.27, 23.19], [0.04, 6.46, 22.9], [2.0, 6.33, 24.92], [4.89, 8.73, 25.24], [8.61, 8.62, 7.58], [2.15, 10.77, 7.8], [4.31, 0.0, 9.7], [2.15, 12.93, 9.7], [4.3, 10.78, 9.69], [2.15, 10.77, 11.63], [4.31, 0.01, 11.86], [2.16, 10.78, 14.16], [4.31, 12.93, 14.4], [2.16, 10.78, 16.32], [4.31, 10.78, 16.32], [2.16, 12.93, 16.32], [0.0, 8.62, 18.24], [2.16, 10.78, 18.48], [0.31, 8.72, 20.77], [2.18, 10.7, 21.0], [0.03, 8.62, 22.94], [2.17, 8.63, 23.45], [0.02, 10.77, 23.07], [2.35, 10.97, 24.79], [4.14, 0.11, 25.06], [4.3, 0.0, 7.58], [6.46, 2.15, 7.8], [8.62, 4.31, 9.7], [6.46, 4.31, 9.7], [8.61, 2.16, 9.69], [6.46, 2.15, 11.63], [8.62, 4.32, 11.86], [6.47, 2.16, 14.16], [8.62, 4.31, 14.4], [6.47, 2.16, 16.32], [8.62, 2.16, 16.32], [6.47, 4.31, 16.32], [4.31, 0.0, 18.24], [6.47, 2.16, 18.48], [4.56, 12.89, 20.73], [6.51, 2.1, 21.0], [4.34, 0.03, 22.88], [6.49, 12.92, 23.22], [4.34, 2.16, 22.84], [6.35, 2.18, 24.81], [8.34, 4.42, 25.16], [4.3, 4.31, 7.58], [6.46, 6.46, 7.8], [8.62, 8.62, 9.7], [6.46, 8.62, 9.7], [8.61, 6.47, 9.69], [6.46, 6.46, 11.63], [8.62, 8.63, 11.86], [6.47, 6.47, 14.16], [8.62, 8.62, 14.4], [6.47, 6.47, 16.32], [8.62, 6.47, 16.32], [6.47, 8.62, 16.32], [4.31, 4.31, 18.24], [6.47, 6.47, 18.48], [4.14, 4.45, 20.8], [6.35, 6.4, 20.99], [4.24, 4.29, 23.03], [6.39, 4.34, 22.88], [4.2, 6.46, 23.18], [6.42, 6.6, 24.67], [8.24, 8.5, 25.14], [4.3, 8.62, 7.58], [6.46, 10.77, 7.8], [8.62, 0.0, 9.7], [6.46, 12.93, 9.7], [8.61, 10.78, 9.69], [6.46, 10.77, 11.63], [8.62, 0.01, 11.86], [6.47, 10.78, 14.16], [8.62, 12.93, 14.4], [6.47, 10.78, 16.32], [8.62, 10.78, 16.32], [6.47, 12.93, 16.32], [4.31, 8.62, 18.24], [6.47, 10.78, 18.48], [4.07, 8.55, 20.83], [6.51, 10.85, 21.03], [4.33, 8.64, 23.04], [6.48, 8.54, 22.64], [4.34, 10.8, 22.98], [6.59, 10.78, 24.98], [0.39, 12.81, 25.33], [6.68, 11.39, 48.45], [3.38, 10.58, 47.17], [6.37, 8.41, 46.89], [5.15, 12.46, 47.06], [0.63, 9.45, 45.34], [6.34, 11.6, 45.03], [6.44, 8.29, 43.33], [3.57, 10.44, 43.33], [7.88, 10.44, 43.33], [6.44, 11.52, 41.47], [0.69, 9.36, 41.47], [3.57, 10.44, 39.61], [6.44, 8.29, 39.61], [5.0, 12.6, 39.61], [0.69, 9.36, 37.75], [6.44, 11.52, 37.75], [6.44, 8.29, 35.89], [3.57, 10.44, 35.89], [7.88, 10.44, 35.89], [6.44, 11.52, 34.04], [0.69, 9.36, 34.04], [3.53, 10.45, 32.16], [6.4, 8.29, 32.32], [4.97, 12.61, 32.18], [0.45, 9.35, 30.41], [6.36, 11.51, 30.1], [5.73, 8.5, 27.62], [3.25, 10.51, 28.73], [7.68, 10.32, 28.29], [0.67, 9.0, 27.15], [0.93, 2.77, 48.45], [6.25, 1.96, 47.17], [0.63, 12.72, 46.89], [8.02, 3.84, 47.06], [3.5, 0.83, 45.34], [0.59, 2.98, 45.03], [0.69, 12.6, 43.33], [6.44, 1.82, 43.33], [2.13, 1.82, 43.33], [0.69, 2.9, 41.47], [3.57, 0.74, 41.47], [6.44, 1.82, 39.61], [0.69, 12.6, 39.61], [7.88, 3.97, 39.61], [3.57, 0.74, 37.75], [0.69, 2.9, 37.75], [0.69, 12.6, 35.89], [6.44, 1.82, 35.89], [2.13, 1.82, 35.89], [0.69, 2.9, 34.04], [3.57, 0.74, 34.04], [6.49, 1.82, 32.12], [0.64, 12.58, 32.27], [7.9, 3.99, 32.21], [3.38, 0.81, 30.46], [0.83, 2.98, 30.04], [0.4, 12.77, 27.79], [6.48, 1.92, 28.75], [2.27, 1.72, 28.26], [4.08, 0.36, 27.32], [3.8, 7.08, 48.45], [0.5, 6.27, 47.17], [3.5, 4.1, 46.89], [2.27, 8.15, 47.06], [6.37, 5.14, 45.34], [3.46, 7.29, 45.03], [3.57, 3.97, 43.33], [0.69, 6.13, 43.33], [5.0, 6.13, 43.33], [3.57, 7.21, 41.47], [6.44, 5.05, 41.47], [0.69, 6.13, 39.61], [3.57, 3.97, 39.61], [2.13, 8.29, 39.61], [6.44, 5.05, 37.75], [3.57, 7.21, 37.75], [3.57, 3.97, 35.89], [0.69, 6.13, 35.89], [5.0, 6.13, 35.89], [3.57, 7.21, 34.04], [6.44, 5.05, 34.04], [0.77, 6.09, 32.18], [3.59, 3.97, 32.27], [2.12, 8.29, 32.2], [6.42, 5.21, 30.43], [3.64, 7.29, 30.22], [3.74, 4.16, 27.79], [0.93, 6.15, 28.75], [5.34, 6.08, 28.35], [7.21, 4.7, 27.2]], "largest_force_eV_per_A": 0.042}, "notes_on_the_results": {"warnings": ["Sr₃BiN's bare levels, and so the dipole, are those of its partly filled plane, and may be far from a real surface's. So may the line-up, where the crystals hardly bond.", "The comparison with measurements had no search of the whole zone, and took every spin–orbit shift from r²SCAN, so it doesn't test how the edges of Ba₂PbO₄ and Sr₃BiN are found here."], "why_null": "Values of valence_offset_eV, conduction_offset_eV, interface_dipole_eV and alignment that aren't known to be sound are left out."}, "run_times": ["structure search with the learned potential PET-MAD and D3 (216 atoms): 454 s on 16 vCPUs (AMD EPYC).", "r²SCAN+rVV10 potentials and edges of a bulk crystal in our DFT code, 2 runs (5 to 7 atoms): 5 to 9 s each on 16 vCPUs (AMD EPYC, Intel Xeon).", "HSE06 band edges of a bulk crystal in our DFT code, 2 runs (5 to 7 atoms): 6 to 12 s each on 16 vCPUs (AMD EPYC, Intel Xeon).", "r²SCAN+rVV10 relaxation of a slab in our DFT code, 2 runs (126 to 216 atoms): 136 to 1,255 s each on 16 vCPUs (Intel Xeon).", "r²SCAN+rVV10 single point of a slab in our DFT code (216 atoms): 306 s on 60 vCPUs (AMD EPYC).", "r²SCAN+rVV10 single point of a slab in our DFT code (126 atoms): 190 s on 16 vCPUs (Intel Xeon).", "r²SCAN+rVV10 relaxation of a slab in our DFT code (90 atoms): 367 s on 16 vCPUs (Intel Xeon).", "r²SCAN+rVV10 single point of a slab in our DFT code (90 atoms): 475 s on 16 vCPUs (Intel Xeon).", "HSE06 band edges of Ba₂PbO₄, at listed points and over the zone, in our DFT code (7 atoms): 11 s on 16 vCPUs (Intel Xeon).", "HSE06 band edges of Ba₂PbO₄ over the zone, without and with spin–orbit coupling, each started from r²SCAN, in our DFT code (7 atoms): 84 s on 16 vCPUs (Intel Xeon).", "HSE06 band edges of Sr₃BiN, at listed points and over the zone, in our DFT code (5 atoms): 8 s on 16 vCPUs (AMD EPYC).", "HSE06 band edges of Sr₃BiN over the zone, without and with spin–orbit coupling, each started from r²SCAN, in our DFT code (5 atoms): 65 s on 16 vCPUs (Intel Xeon)."]}